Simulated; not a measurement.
{"series": "Adsorption of the compounds MCl4 on TiN(111), with a full layer of O in the places of the next N", "what_changes": "the central atom M", "about": "These values are gathered from the members' own records, and the series may have further members that aren't given here. A pair of members is compared in the methods that have both. The methods disagree on it if two put it in opposite orders, each by more than any stated margin, and it's otherwise too close to tell if one is within that margin. Signs are counted likewise. A percentage is null where the mean size is within the margin. Agreement between methods doesn't show that they're right.", "quantities": [{"quantity": "adsorption energy, in eV", "methods_and_checks": ["Plane-wave PAW DFT, with one adsorbate in a periodic slab's cell. A learned potential proposed the poses, r²SCAN+rVV10 relaxed the best, and the other functionals took its lowest structure, which they relaxed again on metals and left as it was elsewhere, so another form may be lower in them. Each value is for the lowest structure found in which the adsorbate stays whole, counted from the clean slab and the free adsorbate, and is negative for binding. A member that reacted in every start, or in effect in its lowest structure, is missing. Reactions weren't searched for and no barrier was calculated, so a member with no remark on a lower product may be only metastable too. Members can also differ in their cell, as each one's coverage shows, and unlike surfaces in their slab's thickness and in how fully they're ended."], "members": [{"member": "SiCl4", "note": "1.1 per nm²; no bond to the surface; its class is unchecked against measurements", "r²SCAN+rVV10": -0.43, "rev-vdW-DF2": -0.36, "vdW-DF2": -0.4}, {"member": "TiCl4", "note": "1.1 per nm²; no bond to the surface; its class is unchecked against measurements", "r²SCAN+rVV10": -0.45, "rev-vdW-DF2": -0.38, "vdW-DF2": -0.42}, {"member": "ZrCl4", "note": "1.1 per nm²; no bond to the surface; the search also met a lower product of a reaction, at -1.63 eV in r²SCAN+rVV10; its class is unchecked against measurements", "r²SCAN+rVV10": -0.49, "rev-vdW-DF2": -0.4, "vdW-DF2": -0.45}, {"member": "HfCl4", "note": "1.1 per nm²; no bond to the surface; the search also met a lower product of a reaction, at -1.64 eV in r²SCAN+rVV10; its class is unchecked against measurements", "r²SCAN+rVV10": -0.49, "rev-vdW-DF2": -0.4, "vdW-DF2": -0.44}], "agreement": {"margin": 0.05, "all methods": {"on_each_member's_sign": {"agree": 4, "disagree": 0}, "on_each_pair's_order": {"agree": 0, "disagree": 0, "too_close_to_tell": 6}}, "rev-vdW-DF2 against r²SCAN+rVV10": {"on_each_member's_sign": {"agree": 4, "disagree": 0}, "on_each_pair's_order": {"agree": 0, "disagree": 0, "too_close_to_tell": 6}, "mean_difference": 0.08, "mean_absolute_difference_as_percent_of_the_mean_size": 17.2, "mean_absolute_difference_in_changes_between_members_as_percent_of_their_mean_size": null}, "vdW-DF2 against r²SCAN+rVV10": {"on_each_member's_sign": {"agree": 4, "disagree": 0}, "on_each_pair's_order": {"agree": 0, "disagree": 0, "too_close_to_tell": 6}, "mean_difference": 0.0375, "mean_absolute_difference_as_percent_of_the_mean_size": 8.1, "mean_absolute_difference_in_changes_between_members_as_percent_of_their_mean_size": null}}}]}